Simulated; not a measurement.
{"material": "I-4 Cu₂ZnSnSe₄(100) on C2/m Al₂O₃(100)", "family": "junctions of semiconductors and insulators", "design": {"substrate": "Al2O3 C2/m", "film": "Cu2ZnSnSe4", "fit": 1}, "method": "One abrupt interface between two stoichiometric slabs in vacuum, at 0 K, with the film strained to the substrate. Indices are on the axes of each space group's standard setting. Each crystal was relaxed beforehand in r²SCAN+rVV10 in VASP. The learned potential PET-MAD ranked its faces and endings, and with D3 chose the arrangement, and but for magnetic metals and some other magnets set the film's thinning and inner displacements and each slab's far face, which DFT holds as they are. r²SCAN+rVV10 in our DFT code (PAW, 480 eV, dipole correction) relaxed up to 6 Å on each side of the interface, and the same atoms of each slab alone, for up to three pairs of endings. The values are those of the pair with the highest work of separation less the cost of its two cuts, which is the potential's less what the bare slabs gain in DFT. Band edges are those of the unstrained bulk crystals in HSE06, plus any spin–orbit shift from r²SCAN in VASP, lined up by the atoms' potentials in each slab's middle, and followed to the interface along any field there.", "check_against_measurements": {"summary": "The valence offsets were compared with published measurements on 103 pairs, whatever face was measured, and the conduction offsets on 40, many of them derived from measured gaps. They were 0.91 and 0.93 eV off (root mean square). Half of the valence offsets were within 0.38 eV, but 19 missed by over 1 eV, and the worst by 3.9 eV. Sorted afterwards, those with a face that is said to be made neutral by a partly filled plane, or with a warning of a field, did no better than predicting no change, and those with a gap of over 6 eV were about 1.2 eV off. The work and the dipole are unchecked. About a fifth of the library was added after this comparison: most of its magnets, ordered alloys and semimetals, every crystal of over 24 atoms, and those with Pr, Nd or a noble gas.", "properties": {"valence offset": {"bar": "missed, with a mean error in a change of 0.92 eV, against a bar of 0.35 and 1.76 for predicting no change", "least_change_taken_as_resolved": "0.95 eV"}, "conduction offset": {"bar": "missed, with a mean error in a change of 0.70 eV, against a bar of 0.35 and 1.42 for predicting no change", "least_change_taken_as_resolved": "0.95 eV"}}}, "warnings": ["Nothing tests how far the two crystals would react in time, or whether this interface could be grown. Other faces, endings or oxygen contents can give very different values."], "caution": "Some of these results are doubtful; see the notes after them.", "substrate": {"formula": "Al2O3", "space_group": "C2/m", "lattice_lengths_A": [11.754, 2.903, 5.61], "face": "(100)", "cells_in_the_ending": 1, "outer_planes_before_relaxing": "AlO₂, Al at 0.9 Å, O₂ at 2.0 Å", "on_the_relaxed_bare_face": "each element's outermost atom lies at a depth of 0.0 Å for O and 0.3 Å for Al", "hse06_gap_eV": 6.64, "r2scan_rvv10_gap_without_spin_orbit_coupling_eV": 5.57, "spin_orbit_coupling_included": false, "bare_ionisation_energy_eV": 7.94, "bare_electron_affinity_eV": 1.3}, "film": {"formula": "Cu2ZnSnSe4", "space_group": "I-4", "lattice_lengths_A": [5.678, 5.678, 11.33], "face": "(100)", "cells_in_the_ending": 1, "outer_planes_before_relaxing": "Se₂, Cu₂ZnSn at 1.5 Å, Se₄ at 2.9 Å (the cut goes through a plane of Se₄, and leaves it partly filled, with Se₂)", "on_the_relaxed_bare_face": "each element's outermost atom lies at a depth of 0.0 Å for Se, 1.4 Å for Sn, 1.8 Å for Cu and 1.9 Å for Zn", "note": "The lattice lengths are the unstrained crystal's, and the bare levels the strained film's.", "hse06_gap_eV": 0.76, "r2scan_rvv10_gap_without_spin_orbit_coupling_eV": 0.08, "spin_orbit_coupling_included": true, "bare_ionisation_energy_eV": 6.01, "bare_electron_affinity_eV": 5.24}, "fit": "1 cell of Cu₂ZnSnSe₄(100) on 4 of Al₂O₃(100), with [010] along [010], in 65.1 Å² and 224 atoms; the film is strained by +2.2% and −1.0% in the plane and −0.7% along its normal", "values": {"valence_offset_eV": 1.74, "conduction_offset_eV": -4.13, "work_of_separation_J_per_m2": 0.2, "shortest_distance_across_A": 3.0, "interface_dipole_eV": -0.19, "alignment": "straddling (type I), with the lower conduction edge in Cu₂ZnSnSe₄ and the higher valence edge in Cu₂ZnSnSe₄"}, "standard_errors": {"valence_offset_eV": 0.27, "conduction_offset_eV": 0.27, "interface_dipole_eV": 0.09, "shortest_distance_across_A": 0.03}, "definitions": {"valence_offset_eV": "The film's valence edge less the substrate's.", "conduction_offset_eV": "The film's conduction edge less the substrate's.", "work_of_separation_J_per_m2": "The energy to part the interface into two relaxed slabs, with the film still strained.", "shortest_distance_across_A": "The shortest distance between an atom of the substrate and one of the film.", "interface_dipole_eV": "How far joining raises the film's levels against the substrate's, from where a common vacuum level puts them.", "standard_errors": "Rough allowances for tied endings, a field in a slab, charge in r²SCAN's bands or a semimetal's gap on the k-mesh. They aren't statistical, and leave out the method's own error."}, "search": ["the learned potential PET-MAD, with D3's dispersion, relaxed 32 placings of 2 pairs of endings, and has a work of separation of 0.17 J/m² for this one", "Al₂O₃ ends, before relaxing and in one cell of its face, in AlO₂, Al at 0.9 Å, O₂ at 2.0 Å", "Cu₂ZnSnSe₄ ends, before relaxing and in one cell of its face, in Se₂, Cu₂ZnSn at 1.5 Å, Se₄ at 2.9 Å (the cut goes through a plane of Se₄, and leaves it partly filled, with Se₂)"], "other_endings": ["in the same DFT with Cu₂ZnSnSe₄ ending in another arrangement of the same planes, which ranks 0.04 J/m² behind: valence offset +2.29 eV, conduction offset −3.59 eV, dipole −0.37 eV and work of separation 0.20 J/m², with a bare ionisation energy of 5.28 eV for Cu₂ZnSnSe₄ and Se–Al nearest across (its joined cell's furthest atom, of Cu, moved 0.88 Å)", "another pair of endings ties with the first, in this ranking or in the potential's alone, so its values could have come first"], "bonding": "shortest distance across 3.00 Å (Se–Al, the film's atom first); contacts within 1.17 times their covalent radii and 0.7 Å of both atoms' shortest: none", "structure": {"cell_A": [[5.806, 0.0, 0.0], [0.0, 11.219, 0.0], [0.0, 0.0, 60.48]], "symbols": "O O Al Al O O Al Al O O O O Al Al O O Al Al O O O O Al Al O O Al Al O O O O Al Al O O Al Al O O O O Al Al O O Al Al O O O O Al Al O O Al Al O O O O Al Al O O Al Al O O O O Al Al O O Al Al O O O O Al Al O O Al Al O O O O Al Al O O Al Al O O O O Al Al O O Al Al O O O O Al Al O O Al Al O O O O Al Al O O Al Al O O O O Al Al O O Al Al O O O O Al Al O O Al Al O O O O Al Al O O Al Al O O Se Se Cu Cu Zn Sn Se Se Se Se Cu Cu Zn Sn Se Se Se Se Cu Cu Zn Sn Se Se Se Se Cu Cu Zn Sn Se Se Se Se Cu Cu Zn Sn Se Se Se Se Cu Cu Zn Sn Se Se Se Se Cu Cu Zn Sn Se Se Se Se Cu Cu Zn Sn Se Se", "substrate_atoms": 160, "positions_from_the_learned_potential_A": [[1.45, 1.14, 6.84], [1.45, 4.31, 6.86], [0.0, 5.53, 7.1], [1.45, 2.72, 7.68], [0.0, 2.7, 8.69], [0.0, 5.56, 8.92], [1.45, 5.52, 9.88], [0.0, 2.8, 10.57], [1.45, 3.97, 10.67], [1.45, 1.45, 10.77], [0.0, 2.64, 12.52], [2.9, 0.11, 12.65], [1.45, 1.28, 12.69], [0.0, 4.16, 13.46], [1.45, 4.11, 14.44], [1.45, 1.41, 14.55], [0.0, 1.36, 15.53], [1.45, 4.23, 16.3], [0.0, 5.41, 16.34], [2.9, 2.88, 16.47], [1.45, 4.06, 18.22], [1.45, 1.53, 18.35], [0.0, 2.71, 18.39], [1.45, 5.59, 19.16], [0.0, 5.54, 20.14], [0.0, 2.83, 20.25], [1.45, 2.78, 21.23], [0.0, 0.05, 22.0], [1.45, 1.23, 22.04], [1.45, 4.31, 22.17], [5.8, 5.49, 23.92], [2.9, 2.97, 24.02], [1.45, 4.14, 24.11], [0.0, 1.42, 24.81], [1.46, 1.38, 25.77], [1.45, 4.23, 25.99], [2.9, 4.22, 27.01], [1.45, 1.4, 27.59], [2.9, 2.63, 27.84], [2.9, 0.19, 27.85], [1.45, 6.75, 6.84], [1.45, 9.92, 6.86], [0.0, 11.14, 7.1], [1.45, 8.33, 7.68], [0.0, 8.31, 8.69], [0.0, 11.17, 8.92], [1.45, 11.13, 9.88], [0.0, 8.41, 10.57], [1.45, 9.57, 10.67], [1.45, 7.06, 10.77], [0.0, 8.25, 12.52], [2.9, 5.72, 12.65], [1.45, 6.89, 12.69], [0.0, 9.77, 13.46], [1.45, 9.72, 14.44], [1.45, 7.02, 14.55], [0.0, 6.97, 15.53], [1.45, 9.84, 16.3], [0.0, 11.02, 16.34], [2.9, 8.49, 16.47], [1.45, 9.67, 18.22], [1.45, 7.14, 18.35], [0.0, 8.32, 18.39], [1.45, 11.2, 19.16], [0.0, 11.15, 20.14], [0.0, 8.44, 20.25], [1.45, 8.39, 21.23], [0.0, 5.66, 22.0], [1.45, 6.84, 22.04], [1.45, 9.92, 22.17], [5.81, 11.1, 23.92], [2.91, 8.58, 24.03], [1.45, 9.75, 24.12], [5.8, 7.03, 24.82], [1.46, 6.99, 25.77], [1.46, 9.86, 25.99], [2.91, 9.83, 27.01], [1.46, 7.02, 27.59], [2.9, 8.25, 27.83], [2.9, 5.8, 27.83], [4.35, 1.14, 6.84], [4.35, 4.31, 6.86], [2.9, 5.53, 7.1], [4.36, 2.72, 7.68], [2.9, 2.7, 8.69], [2.9, 5.56, 8.92], [4.35, 5.52, 9.88], [2.9, 2.8, 10.57], [4.36, 3.97, 10.67], [4.36, 1.45, 10.77], [2.9, 2.64, 12.52], [5.81, 0.11, 12.65], [4.35, 1.28, 12.69], [2.9, 4.16, 13.46], [4.35, 4.11, 14.44], [4.35, 1.41, 14.55], [2.9, 1.36, 15.53], [4.35, 4.23, 16.3], [2.9, 5.41, 16.34], [5.81, 2.88, 16.47], [4.35, 4.06, 18.22], [4.35, 1.53, 18.35], [2.9, 2.71, 18.39], [4.35, 5.59, 19.16], [2.9, 5.54, 20.14], [2.9, 2.83, 20.25], [4.35, 2.78, 21.23], [2.9, 0.05, 22.0], [4.35, 1.23, 22.04], [4.35, 4.31, 22.17], [2.91, 5.49, 23.92], [0.0, 2.97, 24.02], [4.35, 4.14, 24.11], [2.9, 1.42, 24.8], [4.35, 1.38, 25.77], [4.35, 4.23, 25.99], [0.0, 4.22, 27.0], [4.36, 1.4, 27.59], [5.8, 2.63, 27.82], [0.0, 0.19, 27.85], [4.35, 6.75, 6.84], [4.35, 9.92, 6.86], [2.9, 11.14, 7.1], [4.36, 8.33, 7.68], [2.9, 8.31, 8.69], [2.9, 11.17, 8.92], [4.35, 11.13, 9.88], [2.9, 8.41, 10.57], [4.36, 9.57, 10.67], [4.36, 7.06, 10.77], [2.9, 8.25, 12.52], [5.81, 5.72, 12.65], [4.35, 6.89, 12.69], [2.9, 9.77, 13.46], [4.35, 9.72, 14.44], [4.35, 7.02, 14.55], [2.9, 6.97, 15.53], [4.35, 9.84, 16.3], [2.9, 11.02, 16.34], [5.81, 8.49, 16.47], [4.35, 9.67, 18.22], [4.35, 7.14, 18.35], [2.9, 8.32, 18.39], [4.35, 11.2, 19.16], [2.9, 11.15, 20.14], [2.9, 8.44, 20.25], [4.35, 8.39, 21.23], [2.9, 5.66, 22.0], [4.35, 6.84, 22.04], [4.35, 9.92, 22.17], [2.9, 11.1, 23.91], [0.0, 8.58, 24.03], [4.36, 9.75, 24.12], [2.91, 7.03, 24.82], [4.36, 6.99, 25.8], [4.36, 9.86, 26.0], [0.01, 9.83, 27.0], [4.36, 7.01, 27.65], [0.02, 8.24, 27.8], [0.01, 5.79, 27.85], [1.55, 9.79, 53.57], [4.24, 1.68, 53.64], [5.5, 2.25, 51.85], [2.87, 5.72, 50.95], [0.21, 9.24, 51.79], [2.91, 0.19, 52.19], [4.42, 4.12, 50.67], [1.29, 7.26, 50.63], [1.39, 1.49, 50.48], [4.24, 9.92, 50.44], [2.81, 8.42, 49.15], [5.75, 0.08, 49.15], [2.86, 2.91, 49.14], [5.74, 5.69, 49.09], [1.36, 9.85, 47.81], [4.4, 1.56, 47.77], [4.22, 7.17, 47.66], [1.46, 4.24, 47.61], [5.77, 2.9, 46.3], [2.86, 5.71, 46.3], [5.76, 8.52, 46.3], [2.86, 0.1, 46.3], [4.27, 4.24, 44.99], [1.5, 7.17, 44.95], [1.32, 1.56, 44.84], [4.37, 9.85, 44.79], [2.86, 8.51, 43.49], [5.77, 0.1, 43.48], [2.86, 2.91, 43.49], [5.76, 5.71, 43.48], [1.36, 9.85, 42.18], [4.4, 1.56, 42.13], [4.22, 7.17, 42.02], [1.46, 4.24, 41.98], [5.77, 2.9, 40.67], [2.86, 5.71, 40.66], [5.76, 8.52, 40.67], [2.86, 0.1, 40.66], [4.27, 4.24, 39.36], [1.5, 7.17, 39.31], [1.32, 1.56, 39.2], [4.37, 9.85, 39.16], [2.86, 8.51, 37.85], [5.77, 0.1, 37.84], [2.86, 2.91, 37.85], [5.76, 5.71, 37.85], [1.36, 9.85, 36.54], [4.4, 1.56, 36.49], [4.22, 7.16, 36.39], [1.45, 4.23, 36.33], [0.02, 2.78, 34.98], [2.88, 5.66, 35.0], [5.76, 8.51, 35.02], [2.88, 0.09, 35.06], [4.41, 4.31, 33.71], [1.42, 7.08, 33.69], [1.55, 1.65, 33.49], [4.21, 9.74, 33.5], [3.07, 7.89, 32.32], [5.74, 0.14, 33.2], [2.64, 3.64, 32.35], [5.74, 5.79, 31.95], [4.47, 7.42, 30.61], [1.3, 4.19, 30.6]], "relaxed_positions_A": [[1.45, 1.14, 6.84], [1.45, 4.31, 6.86], [0.0, 5.53, 7.1], [1.45, 2.72, 7.68], [0.0, 2.7, 8.69], [0.0, 5.56, 8.92], [1.45, 5.52, 9.88], [0.0, 2.8, 10.57], [1.45, 3.97, 10.67], [1.45, 1.45, 10.77], [0.0, 2.64, 12.52], [2.9, 0.11, 12.65], [1.45, 1.28, 12.69], [0.0, 4.16, 13.46], [1.45, 4.11, 14.44], [1.45, 1.41, 14.55], [0.0, 1.36, 15.53], [1.45, 4.23, 16.3], [0.0, 5.41, 16.34], [2.9, 2.88, 16.47], [1.45, 4.06, 18.22], [1.45, 1.53, 18.35], [0.0, 2.71, 18.39], [1.45, 5.59, 19.16], [0.0, 5.54, 20.14], [0.0, 2.83, 20.25], [1.45, 2.78, 21.23], [0.0, 0.05, 22.0], [1.45, 1.23, 22.04], [1.45, 4.31, 22.17], [5.8, 5.49, 23.93], [2.9, 2.98, 24.04], [1.45, 4.14, 24.11], [0.0, 1.42, 24.81], [1.45, 1.38, 25.78], [1.45, 4.23, 26.0], [2.9, 4.22, 27.01], [1.45, 1.4, 27.6], [2.9, 2.63, 27.84], [2.9, 0.19, 27.86], [1.45, 6.75, 6.84], [1.45, 9.92, 6.86], [0.0, 11.14, 7.1], [1.45, 8.33, 7.68], [0.0, 8.31, 8.69], [0.0, 11.17, 8.92], [1.45, 11.13, 9.88], [0.0, 8.41, 10.57], [1.45, 9.57, 10.67], [1.45, 7.06, 10.77], [0.0, 8.25, 12.52], [2.9, 5.72, 12.65], [1.45, 6.89, 12.69], [0.0, 9.77, 13.46], [1.45, 9.72, 14.44], [1.45, 7.02, 14.55], [0.0, 6.97, 15.53], [1.45, 9.84, 16.3], [0.0, 11.02, 16.34], [2.9, 8.49, 16.47], [1.45, 9.67, 18.22], [1.45, 7.14, 18.35], [0.0, 8.32, 18.39], [1.45, 11.2, 19.16], [0.0, 11.15, 20.14], [0.0, 8.44, 20.25], [1.45, 8.39, 21.23], [0.0, 5.66, 22.0], [1.45, 6.84, 22.04], [1.45, 9.92, 22.17], [5.81, 11.1, 23.93], [2.91, 8.58, 24.04], [1.45, 9.75, 24.12], [5.8, 7.03, 24.83], [1.45, 6.99, 25.78], [1.46, 9.86, 26.0], [2.9, 9.83, 27.01], [1.46, 7.01, 27.6], [2.9, 8.25, 27.83], [2.9, 5.79, 27.84], [4.35, 1.14, 6.84], [4.35, 4.31, 6.86], [2.9, 5.53, 7.1], [4.36, 2.72, 7.68], [2.9, 2.7, 8.69], [2.9, 5.56, 8.92], [4.35, 5.52, 9.88], [2.9, 2.8, 10.57], [4.36, 3.97, 10.67], [4.36, 1.45, 10.77], [2.9, 2.64, 12.52], [5.81, 0.11, 12.65], [4.35, 1.28, 12.69], [2.9, 4.16, 13.46], [4.35, 4.11, 14.44], [4.35, 1.41, 14.55], [2.9, 1.36, 15.53], [4.35, 4.23, 16.3], [2.9, 5.41, 16.34], [5.81, 2.88, 16.47], [4.35, 4.06, 18.22], [4.35, 1.53, 18.35], [2.9, 2.71, 18.39], [4.35, 5.59, 19.16], [2.9, 5.54, 20.14], [2.9, 2.83, 20.25], [4.35, 2.78, 21.23], [2.9, 0.05, 22.0], [4.35, 1.23, 22.04], [4.35, 4.31, 22.17], [2.91, 5.49, 23.93], [0.0, 2.98, 24.04], [4.35, 4.14, 24.11], [2.9, 1.42, 24.81], [4.35, 1.38, 25.78], [4.35, 4.23, 26.0], [0.0, 4.22, 27.01], [4.35, 1.4, 27.59], [5.8, 2.63, 27.82], [0.0, 0.18, 27.86], [4.35, 6.75, 6.84], [4.35, 9.92, 6.86], [2.9, 11.14, 7.1], [4.36, 8.33, 7.68], [2.9, 8.31, 8.69], [2.9, 11.17, 8.92], [4.35, 11.13, 9.88], [2.9, 8.41, 10.57], [4.36, 9.57, 10.67], [4.36, 7.06, 10.77], [2.9, 8.25, 12.52], [5.81, 5.72, 12.65], [4.35, 6.89, 12.69], [2.9, 9.77, 13.46], [4.35, 9.72, 14.44], [4.35, 7.02, 14.55], [2.9, 6.97, 15.53], [4.35, 9.84, 16.3], [2.9, 11.02, 16.34], [5.81, 8.49, 16.47], [4.35, 9.67, 18.22], [4.35, 7.14, 18.35], [2.9, 8.32, 18.39], [4.35, 11.2, 19.16], [2.9, 11.15, 20.14], [2.9, 8.44, 20.25], [4.35, 8.39, 21.23], [2.9, 5.66, 22.0], [4.35, 6.84, 22.04], [4.35, 9.92, 22.17], [2.9, 11.1, 23.92], [-0.0, 8.58, 24.05], [4.36, 9.75, 24.12], [2.91, 7.02, 24.83], [4.36, 6.99, 25.81], [4.36, 9.86, 26.0], [0.0, 9.83, 27.01], [4.36, 7.01, 27.65], [0.02, 8.24, 27.81], [0.01, 5.79, 27.86], [1.55, 9.8, 53.55], [4.24, 1.68, 53.63], [5.5, 2.26, 51.84], [2.87, 5.72, 50.94], [0.21, 9.25, 51.78], [2.91, 0.2, 52.18], [4.42, 4.12, 50.66], [1.29, 7.27, 50.62], [1.4, 1.49, 50.47], [4.24, 9.92, 50.43], [2.81, 8.42, 49.14], [5.75, 0.08, 49.14], [2.86, 2.91, 49.13], [5.74, 5.7, 49.08], [1.36, 9.85, 47.8], [4.41, 1.57, 47.76], [4.22, 7.18, 47.65], [1.46, 4.25, 47.6], [5.77, 2.9, 46.29], [2.87, 5.71, 46.29], [5.76, 8.52, 46.29], [2.86, 0.1, 46.29], [4.27, 4.24, 44.98], [1.5, 7.18, 44.94], [1.32, 1.57, 44.83], [4.37, 9.86, 44.78], [2.86, 8.51, 43.48], [5.77, 0.1, 43.47], [2.86, 2.91, 43.47], [5.76, 5.71, 43.47], [1.36, 9.85, 42.16], [4.41, 1.57, 42.12], [4.22, 7.18, 42.01], [1.46, 4.25, 41.97], [5.77, 2.9, 40.66], [2.87, 5.71, 40.65], [5.76, 8.52, 40.66], [2.86, 0.1, 40.65], [4.27, 4.24, 39.35], [1.5, 7.18, 39.3], [1.32, 1.57, 39.19], [4.37, 9.86, 39.15], [2.86, 8.51, 37.84], [5.77, 0.1, 37.83], [2.86, 2.91, 37.84], [5.76, 5.71, 37.84], [1.36, 9.85, 36.53], [4.41, 1.57, 36.48], [4.21, 7.17, 36.37], [1.46, 4.23, 36.33], [0.03, 2.79, 34.98], [2.89, 5.67, 34.99], [5.75, 8.54, 35.0], [2.89, 0.08, 35.05], [4.41, 4.31, 33.71], [1.4, 7.07, 33.7], [1.54, 1.64, 33.49], [4.19, 9.74, 33.46], [3.06, 7.82, 32.32], [5.73, 0.13, 33.18], [2.62, 3.64, 32.37], [5.73, 5.8, 31.94], [4.5, 7.48, 30.61], [1.3, 4.2, 30.59]], "largest_force_eV_per_A": 0.047}, "notes_on_the_results": {"known_limit": "Our DFT code often warns that a k-mesh, which is shifted off Γ, lacks the crystal's symmetry. For 107 bulk crystals with that warning, the HSE06 gaps were within 0.1 eV of VASP's. Its effect on the slabs is untested. ", "warnings": ["Cu₂ZnSnSe₄'s bare levels, and so the dipole, are those of its partly filled plane, and may be far from a real surface's. So may the line-up, where the crystals hardly bond.", "r²SCAN all but closes Cu₂ZnSnSe₄'s gap, so its edges are less sure."]}, "run_times": ["structure search with the learned potential PET-MAD and D3 (224 atoms): 444 s on 16 vCPUs (Intel Xeon).", "r²SCAN+rVV10 potentials and edges of a bulk crystal in our DFT code, 2 runs (8 to 10 atoms): 5 to 9 s each on 16 vCPUs (AMD EPYC, Intel Xeon).", "HSE06 band edges of a bulk crystal in our DFT code, 2 runs (8 to 10 atoms): 23 to 27 s each on 16 vCPUs (Intel Xeon).", "r²SCAN+rVV10 relaxation of a slab in our DFT code, 5 runs (64 to 224 atoms): 93 to 1,357 s each on 16 vCPUs (AMD EPYC, Intel Xeon).", "r²SCAN+rVV10 single point of a slab in our DFT code, 5 runs (64 to 224 atoms): 77 to 706 s each on 16 vCPUs (Intel Xeon)."]}